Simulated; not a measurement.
{"formula": "Ba6P3Br2Cl", "space_group": "P-3m1", "property": "effective masses", "method": {"name": "r²SCAN+rVV10 without spin–orbit coupling or phonons, as the bare bands' conductivity masses, averaged over each edge's carriers at 300 K", "program": "The DFT code and BoltzTraP2 26.3.1", "known_error": "We have no test on bands as narrow as its holes', whose masses depend strongly on the functional, and whose real carriers often hop as small polarons, while in our tests the electrons' masses of 12 semiconductors were 8% off HSE06's."}, "notes": ["A carrier's mass is the harmonic mean over directions.", "The distance to the next band is the least at one k-point, among the states within 0.1 eV of the edge.", "The remaining notes are on the crystal's structure and ground state.", "The gap in r²SCAN+rVV10 is typically 20 to 30% too narrow, by our tests."], "structure": {"cell": {"a": 4.666, "c": 23.004}, "sites": [["Ba", "2c", 0, 0, 0.2661], ["Ba", "2d", "1/3", "2/3", 0.073], ["Ba", "2d", "1/3", "2/3", 0.5881], ["P", "1a", 0, 0, 0], ["P", "2d", "1/3", "2/3", 0.339], ["Br", "2d", "1/3", "2/3", 0.8305], ["Cl", "1b", 0, 0, 0.5]], "relaxed_in": "r²SCAN+rVV10", "starting_structure": "a guess, made by putting other elements into another crystal's structure, and relaxing or resizing it with learned potentials"}, "values": {"electron_mass_mₑ": 0.48, "electron_masses_by_direction_mₑ": {"in the ab plane": 0.48, "along c": 0.49}, "electron_density_of_states_mass_mₑ": 1.1, "effective_density_of_conduction_states_at_300_K_per_cm3": 3.1e+19, "conduction_bottom_at": "M", "distance_to_the_next_conduction_band_eV": 0.12, "hole_mass_mₑ": 4.5, "hole_masses_by_direction_mₑ": {"in the ab plane": 3.3, "along c": 15}, "hole_density_of_states_mass_mₑ": 9.8, "effective_density_of_valence_states_at_300_K_per_cm3": 7.8e+20, "valence_top_at": "M", "distance_to_the_next_valence_band_eV": 0.0}, "ground_state": {"method": "r²SCAN+rVV10", "program": "dft", "energy_above_hull_meV_per_atom": 0, "magnetic_order": "none"}, "run_times": {"this_property": ["r²SCAN+rVV10 single point with band energies (12 atoms, 25 k-points, bands at 24 k-points): 15 s on 4 vCPUs (Intel Xeon).", "r²SCAN+rVV10 single point with band energies, 5 runs (12 atoms, 25 k-points): from 6 s (bands at 166 k-points) to 25 s (bands at 320 k-points) on 16 vCPUs, summing to 67 s.", "BoltzTraP2, band interpolation and Boltzmann transport (12 atoms, 11 bands, 379 irreducible k-points): 17 s on 4 vCPUs (AMD EPYC).", "Together these used 20 vCPU-minutes."]}}